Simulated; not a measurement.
{"formula": "CePN3", "space_group": "Cmcm", "property": "Bader charges", "method": {"name": "r²SCAN, with Bader's analysis of the density", "program": "our DFT code", "known_error": "In our tests on over 100 crystals, our DFT code's and VASP's mean charges of an element differed by 0.01 e in the median, and by about 0.3 e at most, in perchlorates, where our DFT code's match a calculation with all the electrons."}, "notes": ["Sites are numbered by element in the order of the structure's list, and are given only where an element's atoms differ by 0.05 e or more.", "A Bader charge is not an oxidation state: in a salt it's usually smaller, and in an alloy it also counts how the atoms share the space.", "Our own script averages the atoms' charges, and gives any maximum of the density on a bond between two like atoms of a non-metal or metalloid to those atoms.", "The remaining notes are on the crystal's structure and ground state.", "The gap in r²SCAN is typically 20 to 30% too narrow, by our tests."], "values": {"mean_charges_e": {"Ce": 2.24, "P": 3.6, "N": -1.95}, "charges_of_unlike_sites_e": {"N1": -2.11, "N2": -1.87, "N3": -2.11, "N4": -1.87}, "mean_basin_volumes_Å3": {"Ce": 16.2, "P": 3.6, "N": 15.4}}, "structure": {"cell": {"a": 11.948, "b": 6.876, "c": 9.627}, "sites": [["Ce", "4a", 0, 0, 0], ["Ce", "8e", 0.3278, 0, 0], ["P", "4c", 0, 0.4132, 0.25], ["P", "8g", 0.1251, 0.79, 0.25], ["N", "4c", 0, 0.8914, 0.25], ["N", "8f", 0, 0.3076, 0.1006], ["N", "8g", 0.1135, 0.5509, 0.25], ["N", "16h", 0.1784, 0.156, 0.6024]], "relaxed_in": "r²SCAN", "starting_structure": "a guess, made by putting other elements into another crystal's structure, and relaxing or resizing it with learned potentials"}, "ground_state": {"method": "r²SCAN", "program": "our DFT code", "energy_above_hull_meV_per_atom": 0, "magnetic_order": "none"}, "run_times": {"this_property": ["Our DFT code, r²SCAN single point with Bader charges (30 atoms, 96 k-points): 42 s on 16 vCPUs (Intel Xeon)."]}}